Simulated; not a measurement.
{"formula": "Ca4MgB3N6", "space_group": "Im-3m", "property": "electron–phonon coupling and superconductivity", "method": {"name": "An attempt at harmonic phonons and their coupling to the electrons by linear response in r²SCAN, without spin–orbit coupling", "program": "dft", "known_error": "In our tests, several metals that have been made had an imaginary phonon in PBEsol, and of the 48 that didn't, three had one in r²SCAN."}, "values": {"electron_phonon_coupling_lambda": null, "superconducting_temperature_K": null}, "structure": {"cell": {"a": 7.111}, "sites": [["Ca", "8c", 0.25, 0.25, 0.25], ["Mg", "2a", 0, 0, 0], ["B", "6b", 0, 0.5, 0.5], ["N", "12e", 0.3109, 0, 0]], "relaxed_in": "r²SCAN", "starting_structure": "a guess, made by putting other elements into another crystal's structure, and relaxing or resizing it with learned potentials"}, "ground_state": {"method": "r²SCAN", "program": "dft", "energy_above_hull_meV_per_atom": 33, "magnetic_order": "none"}, "notes_on_the_results": {"notes": ["No value is given. In r²SCAN it has an imaginary harmonic phonon, of 47.3i meV at q = (1, 0, 0) in the reciprocal axes of the cell that is given. The crystal may distort, or be held by its atoms' own motion, or the functional may be wrong. Over the three modes of that frequency, N has 53% of the atoms' mean square displacement and B 47%. Of the mean square motion between N and its nearest neighbours (B), nearly all is across the bonds.", "The remaining notes are on the crystal's structure and ground state.", "The ground state's Fermi level lies about 1.1 eV above a gap of about 2.9 eV, with 1 electron between them for every 14 atoms."]}, "run_times": {"this_property": ["r²SCAN single point, 2 runs (14 atoms): 8 s (4×4×4 k-mesh) and 15 s (8×8×8 k-mesh) on 4 vCPUs (Intel Xeon).", "r²SCAN relaxation (14 atoms, 6×6×6 k-mesh, 2 steps): 11 s on 4 vCPUs (Intel Xeon).", "r²SCAN DFPT electron–phonon coupling with its ground state, Boltzmann resistivity and Eliashberg equations, stopped early after an imaginary phonon (14 atoms, 6×6×6 k-mesh, 2×2×2 q-mesh): 1.8 min on 16 vCPUs (Intel Xeon).", "Together these used 31 vCPU-minutes."]}}